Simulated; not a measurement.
{"series": "Pairs of Ta on a site of Sn with a defect on a site of Sn in rutile SnO2, at the charge 0", "what_changes": "the partner", "about": "These values are gathered from the members' own records, and the series may have further members that aren't given here. A pair of members is compared in the methods that have both. The methods disagree on it if two put it in opposite orders, each by more than any stated margin, and it's otherwise too close to tell if one is within that margin. Signs are counted likewise. A percentage is null where the mean size is within the margin. Agreement between methods doesn't show that they're right.", "quantities": [{"quantity": "the relaxation volume, in Å³", "methods_and_checks": ["Plane-wave PAW DFT, from supercells' stresses, with each method on its own lattice. Against measurements, and as a share of their mean size, HSE06 missed the volumes of 12 dopants in Si, Ge, GaAs and diamond by 20% on average, the pressure shifts of 16 levels in Si, Ge, GaAs and InP by 19%, and the traceless dipoles of 6 defects in Si and diamond by 26%, with every clear sign right. Most of those levels' shifts are largely the band's own. No other host was checked, and so no oxide or nitride."], "members": [{"member": "Al on a site of Sn", "HSE06": -9.9, "DD-r²SCAN": -9.3, "r²SCAN": -10.2, "HSEsol": -9.5}, {"member": "Ga on a site of Sn", "HSE06": -6.5, "DD-r²SCAN": -6.2, "r²SCAN": -6.9, "HSEsol": -6.5}, {"member": "Zn on a site of Sn", "HSE06": 0.3, "DD-r²SCAN": 0.4, "HSEsol": -0.1}], "agreement": {"margin": 0.7, "all methods": {"on_each_member's_sign": {"agree": 2, "disagree": 0, "too_close_to_tell": 1}, "on_each_pair's_order": {"agree": 3, "disagree": 0}}, "DD-r²SCAN against HSE06": {"on_each_member's_sign": {"agree": 2, "disagree": 0, "too_close_to_tell": 1}, "on_each_pair's_order": {"agree": 3, "disagree": 0}, "mean_difference": 0.333, "mean_absolute_difference_as_percent_of_the_mean_size": 6.0, "mean_absolute_difference_in_changes_between_members_as_percent_of_their_mean_size": 4.9}, "HSEsol against HSE06": {"on_each_member's_sign": {"agree": 2, "disagree": 0, "too_close_to_tell": 1}, "on_each_pair's_order": {"agree": 3, "disagree": 0}, "mean_difference": 0.0, "mean_absolute_difference_as_percent_of_the_mean_size": 4.8, "mean_absolute_difference_in_changes_between_members_as_percent_of_their_mean_size": 7.8}, "r²SCAN against HSE06": {"on_each_member's_sign": {"agree": 2, "disagree": 0}, "on_each_pair's_order": {"agree": 1, "disagree": 0}, "mean_difference": -0.35, "mean_absolute_difference_as_percent_of_the_mean_size": 4.3, "mean_absolute_difference_in_changes_between_members_as_percent_of_their_mean_size": 2.9}}}]}